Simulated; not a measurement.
{"material": "Pm-3m NdB₆(111) on Cmc2₁ Si₂N₂O(010)", "family": "metals on semiconductors and insulators", "design": {"substrate": "Si2N2O", "film": "NdB6", "fit": 1}, "method": "One abrupt interface between two stoichiometric slabs in vacuum, at 0 K, with the film strained to the substrate. Indices are on the axes of each space group's standard setting. Each crystal was relaxed beforehand in r²SCAN+rVV10 in VASP. The learned potential PET-MAD ranked its faces and endings, and with D3 chose the arrangement, and but for magnetic metals and some other magnets set the film's thinning and inner displacements and each slab's far face, which DFT holds as they are. r²SCAN+rVV10 in our DFT code (PAW, 480 eV, dipole correction) relaxed up to 6 Å on each side of the interface, and the same atoms of each slab alone, for up to three pairs of endings. The values are those of the pair with the highest work of separation less the cost of its two cuts, which is the potential's less what the bare slabs gain in DFT. Band edges are those of the unstrained bulk crystals in HSE06, plus any spin–orbit shift from r²SCAN in VASP, lined up by the atoms' potentials in each slab's middle, and followed to the interface along any field there.", "check_against_measurements": {"summary": "The barriers were compared with published measurements on 249 pairs, whatever face was measured and with a pair's two barriers related by its measured gap, and were 0.45 eV off for electrons and 0.53 for holes (root mean square), with the largest misses on wide gaps. Their differences between two substrates under one metal beat predicting none, though for electrons only narrowly without the gaps of over 5 eV, but those between two metals on one substrate didn't: they were 0.44 eV off against 0.38, though 70% of those measured at 0.2 eV or more had the right sign. The works were compared with those of 62 pairs, mostly from liquid drops on ceramics or glass and then raised by 28% (the median by which the solid metals' calculated surface energies exceed their liquids' measured surface tensions), and were 0.76 J/m² too high on average, most of all on nitrides, SiC and diamond, and their differences were worse than predicting none (1.04 against 0.54 J/m²). The dipole is unchecked. Where two metals' barriers were calculated to differ by 0.65 eV or more, the measured difference was typically a third of that, so a ranking of metals is the calculation's, and may not hold in real contacts. The 25 electron barriers that were calculated at 0.6 eV or less, with 1.5 eV or more for holes, were 0.5 eV too low on average. About a fifth of the library was added after this comparison: most of its magnets, ordered alloys and semimetals, every crystal of over 24 atoms, and those with Pr, Nd or a noble gas. Eleven electron barriers with those metals, seven of them Cr's, were then 0.77 eV off, or 0.43 without Cr on BN, which was 2.2 eV too low. Three more were stopped unfinished.", "properties": {"electron barrier": {"bar": "missed, with an error in a change of substrate of 0.63 eV, against a bar of 0.40 and 1.31 for predicting no change", "least_change_taken_as_resolved": "0.65 eV"}, "hole barrier": {"bar": "missed, with an error in a change of substrate of 0.80 eV, against a bar of 0.40 and 1.71 for predicting no change", "least_change_taken_as_resolved": "0.8 eV"}}, "failed": {"a barrier's change between two metals on one substrate": "an error of 0.44 eV, against a bar of 0.40 and 0.38 for predicting no change", "work of separation": "an error in a change of 1.04 J/m², against a bar of 0.45 and 0.54 for predicting no change"}}, "known_limit": "Against measurements of liquid metals on crystals with a gap, this method's works of separation did worse than predicting no change. They are those of ideal, clean faces, and can be many times the measured ones, above all on diamond, SiC and nitrides.", "warnings": ["The 4f electrons of Nd are held in the core, as for a trivalent atom, by pslibrary's PAW files with an added f projector that was set by agreement with VASP.", "Nothing tests how far the two crystals would react in time, or whether this interface could be grown. Other faces, endings or oxygen contents can give very different values."], "substrate": {"formula": "Si2N2O", "space_group": "Cmc2_1", "lattice_lengths_A": [8.874, 5.489, 4.849], "face": "(010)", "cells_in_the_ending": 1, "outer_planes_before_relaxing": "Si₂N₂, O at 0.5 Å, O at 0.9 Å, Si₂N₂ at 1.3 Å", "on_the_relaxed_bare_face": "each element's outermost atom lies at a depth of 0.0 Å for N, 0.0 Å for O and 0.4 Å for Si", "hse06_gap_eV": 6.65, "r2scan_rvv10_gap_without_spin_orbit_coupling_eV": 5.54, "spin_orbit_coupling_included": false, "bare_ionisation_energy_eV": 7.92, "bare_electron_affinity_eV": 1.26}, "film": {"formula": "NdB6", "space_group": "Pm-3m", "lattice_lengths_A": [4.124, 4.124, 4.124], "face": "(111)", "cells_in_the_ending": 1, "outer_planes_before_relaxing": "B₃, Nd at 0.5 Å, B₃ at 1.0 Å, B₃ at 2.4 Å", "on_the_relaxed_bare_face": "each element's outermost atom lies at a depth of 0.0 Å for B and 0.6 Å for Nd", "note": "The lattice lengths are the unstrained crystal's, and the bare levels the strained film's.", "bare_work_function_eV": 4.15}, "fit": "3 cells of NdB₆(111) on 2 of Si₂N₂O(010), with [11-2] along [001], in 86.1 Å² and 245 atoms; the film is strained by +1.4% and −4.0% in the plane and +1.2% along its normal", "values": {"electron_barrier_eV": 4.32, "hole_barrier_eV": 2.33, "work_of_separation_J_per_m2": 2.09, "shortest_distance_across_A": 1.58, "interface_dipole_eV": -1.44}, "standard_errors": {}, "definitions": {"electron_barrier_eV": "The substrate's conduction edge less the Fermi level.", "hole_barrier_eV": "The Fermi level less the substrate's valence edge.", "work_of_separation_J_per_m2": "The energy to part the interface into two relaxed slabs, with the film still strained.", "shortest_distance_across_A": "The shortest distance between an atom of the substrate and one of the film.", "interface_dipole_eV": "How far joining raises the film's levels against the substrate's, from where a common vacuum level puts them."}, "search": ["the learned potential PET-MAD, with D3's dispersion, relaxed 32 placings of 2 pairs of endings, and has a work of separation of 2.08 J/m² for this one", "Si₂N₂O ends, before relaxing and in one cell of its face, in Si₂N₂, O at 0.5 Å, O at 0.9 Å, Si₂N₂ at 1.3 Å", "NdB₆ ends, before relaxing and in one cell of its face, in B₃, Nd at 0.5 Å, B₃ at 1.0 Å, B₃ at 2.4 Å", "the potential has no spin, and was given La in place of Nd"], "other_endings": ["in the same DFT with Si₂N₂O ending in O, Si₂N₂ at 0.4 Å, Si₂N₂ at 1.9 Å, O at 2.3 Å, which ranks 0.42 J/m² behind: electron barrier 4.18 eV, hole barrier 2.47 eV, dipole −0.80 eV and work of separation 1.87 J/m², with a bare ionisation energy of 7.41 eV for Si₂N₂O and B–O nearest across (its joined cell's furthest atom, of Nd, moved 0.63 Å)"], "bonding": "shortest distance across 1.58 Å (B–N, the film's atom first); contacts within 1.17 times their covalent radii and 0.7 Å of both atoms' shortest: B–N 2.3 per nm² at 1.58–1.59 Å, B–Si 4.6 per nm² at 2.03–2.05 Å, Nd–N 2.3 per nm² at 2.33 Å, Nd–O 2.3 per nm² at 2.68–2.84 Å", "structure": {"cell_A": [[-9.698, 0.0, 0.0], [-4.849, -8.874, 0.0], [0.0, 0.0, 43.2]], "symbols": "N N Si Si O O Si Si N N N N Si Si O O Si Si N N N N Si Si O O Si Si N N N N Si Si O O Si Si N N N N Si Si O O Si Si N N N N Si Si O O Si Si N N N N Si Si O O Si Si N N N N Si Si O O Si Si N N N N Si Si O O Si Si N N N N Si Si O O Si Si N N N N Si Si O O Si Si N N N N Si Si O O Si Si N N N N Si Si O O Si Si N N N N Si Si O O Si Si N N B B B Nd B B B B B B Nd B B B B B B Nd B B B B B B Nd B B B B B B Nd B B B B B B Nd B B B B B B Nd B B B B B B Nd B B B B B B Nd B B B B B B Nd B B B B B B Nd B B B B B B Nd B B B B B B Nd B B B B B B Nd B B B B B B Nd B B B", "substrate_atoms": 140, "positions_from_the_learned_potential_A": [[-6.55, -2.57, 6.56], [-6.55, -6.3, 6.56], [-5.05, -2.98, 6.91], [-5.05, -5.89, 6.92], [-9.28, -4.44, 6.54], [-7.17, -8.87, 7.45], [-7.26, -1.6, 7.72], [-7.26, -7.27, 7.72], [-8.93, -2.06, 7.94], [-8.93, -6.82, 7.94], [-6.53, -6.98, 9.31], [-6.53, -1.9, 9.31], [-4.85, -7.3, 9.44], [-4.85, -1.57, 9.43], [-4.54, -0.0, 9.68], [-7.03, -4.44, 10.18], [-7.27, -6.02, 10.52], [-7.27, -2.86, 10.52], [-8.95, -6.38, 10.68], [-8.95, -2.49, 10.68], [-6.52, -2.51, 12.04], [-6.52, -6.37, 12.04], [-4.85, -2.87, 12.19], [-4.85, -6.0, 12.19], [-9.44, -4.44, 12.53], [-2.17, 0.0, 12.93], [-7.27, -1.57, 13.27], [-7.27, -7.31, 13.27], [-8.95, -1.93, 13.42], [-8.95, -6.94, 13.42], [-6.52, -6.94, 14.78], [-6.52, -1.93, 14.78], [-4.85, -7.31, 14.93], [-4.85, -1.57, 14.93], [-4.59, 0.0, 15.27], [-7.02, -4.44, 15.67], [-7.27, -6.0, 16.01], [-7.27, -2.87, 16.01], [-8.95, -6.37, 16.16], [-8.95, -2.51, 16.16], [-6.52, -2.51, 17.53], [-6.52, -6.37, 17.53], [-4.85, -2.87, 17.67], [-4.85, -6.0, 17.67], [-9.44, -4.44, 18.02], [-2.17, 0.0, 18.42], [-7.27, -1.57, 18.76], [-7.27, -7.31, 18.76], [-8.95, -1.93, 18.91], [-8.95, -6.94, 18.91], [-6.53, -6.94, 20.27], [-6.52, -1.96, 20.27], [-4.86, -7.31, 20.4], [-4.85, -1.57, 20.43], [-14.31, -8.87, 20.73], [-7.03, -4.46, 21.25], [-7.27, -6.04, 21.55], [-7.28, -2.87, 21.52], [-8.94, -6.39, 21.68], [-8.95, -2.49, 21.61], [-6.51, -2.49, 23.01], [-6.52, -6.5, 23.04], [-4.87, -2.95, 23.15], [-4.84, -6.14, 23.14], [-9.51, -4.34, 23.42], [-11.62, -8.87, 24.13], [-7.23, -1.59, 24.3], [-7.38, -7.39, 24.26], [-8.88, -1.9, 24.35], [-8.99, -6.63, 24.56], [-1.7, -2.57, 6.56], [-11.4, -6.3, 6.56], [-9.9, -2.98, 6.91], [-9.9, -5.89, 6.92], [-4.43, -4.44, 6.54], [-12.02, -8.87, 7.45], [-2.41, -1.6, 7.72], [-12.11, -7.27, 7.72], [-4.08, -2.06, 7.94], [-4.08, -6.82, 7.94], [-11.38, -6.98, 9.31], [-1.68, -1.9, 9.31], [-9.7, -7.3, 9.44], [-9.7, -1.57, 9.43], [-9.39, -0.0, 9.68], [-11.88, -4.44, 10.18], [-12.12, -6.02, 10.52], [-2.42, -2.86, 10.52], [-4.1, -6.38, 10.68], [-4.1, -2.49, 10.68], [-1.68, -2.51, 12.04], [-11.37, -6.37, 12.04], [-9.7, -2.87, 12.19], [-9.7, -6.0, 12.19], [-4.59, -4.44, 12.53], [-7.02, 0.0, 12.93], [-2.43, -1.57, 13.27], [-12.12, -7.31, 13.27], [-4.1, -1.93, 13.42], [-4.1, -6.94, 13.42], [-11.37, -6.94, 14.78], [-1.68, -1.93, 14.78], [-9.7, -7.31, 14.93], [-9.7, -1.57, 14.93], [-9.44, 0.0, 15.27], [-11.87, -4.44, 15.67], [-12.12, -6.0, 16.01], [-2.43, -2.87, 16.01], [-4.1, -6.37, 16.16], [-4.1, -2.51, 16.16], [-1.68, -2.51, 17.53], [-11.37, -6.37, 17.53], [-9.7, -2.87, 17.67], [-9.7, -6.0, 17.67], [-4.59, -4.44, 18.02], [-7.02, 0.0, 18.42], [-2.43, -1.57, 18.76], [-12.12, -7.31, 18.76], [-4.1, -1.93, 18.91], [-4.1, -6.94, 18.91], [-11.37, -6.91, 20.26], [-1.68, -1.93, 20.27], [-9.7, -7.3, 20.43], [-9.71, -1.56, 20.4], [-9.47, -8.87, 20.73], [-11.88, -4.41, 21.25], [-12.13, -6.0, 21.52], [-2.42, -2.83, 21.54], [-4.1, -6.38, 21.61], [-4.09, -2.49, 21.68], [-1.67, -2.37, 23.04], [-11.35, -6.38, 23.01], [-9.68, -2.74, 23.15], [-9.72, -5.93, 23.16], [-4.66, -4.53, 23.41], [-7.88, -8.87, 23.65], [-2.53, -1.48, 24.26], [-12.08, -7.28, 24.3], [-4.13, -2.24, 24.56], [-4.03, -6.97, 24.35], [-8.6, -3.77, 36.65], [-8.59, -8.07, 36.65], [-5.12, -5.91, 36.66], [-1.0, -0.0, 36.23], [-7.96, -5.06, 35.88], [-7.96, -6.78, 35.89], [-6.5, -5.92, 35.86], [-7.0, -6.79, 34.39], [-7.0, -5.05, 34.39], [-8.47, -5.92, 34.41], [-9.13, -2.95, 33.86], [-6.39, -7.99, 33.4], [-1.54, -0.89, 33.4], [-0.05, -0.01, 33.39], [-0.56, -0.88, 31.95], [-5.4, -8.0, 31.96], [-6.89, -8.87, 31.97], [-7.53, -5.92, 31.44], [-9.65, -2.07, 30.96], [-4.79, -6.8, 30.97], [-8.16, -8.87, 30.93], [-8.65, -3.82, 29.52], [-8.68, -7.98, 29.49], [-5.3, -5.91, 29.55], [-1.17, -0.0, 28.92], [-8.04, -4.99, 28.5], [-8.06, -6.75, 28.51], [-6.57, -5.89, 28.53], [-7.05, -6.76, 27.09], [-6.99, -5.0, 27.05], [-8.53, -5.84, 27.07], [-4.34, -5.94, 26.48], [-6.57, -7.97, 26.02], [-1.72, -0.9, 26.01], [-0.34, -0.0, 26.23], [-3.75, -6.73, 36.65], [-8.59, -2.15, 36.65], [-9.97, -8.87, 36.66], [-5.85, -2.96, 36.23], [-12.81, -8.02, 35.88], [-7.96, -0.87, 35.89], [-6.5, -0.0, 35.86], [-7.0, -0.88, 34.39], [-11.85, -8.0, 34.39], [-8.47, -0.01, 34.41], [-4.28, -5.91, 33.86], [-6.39, -2.08, 33.4], [-6.39, -3.84, 33.4], [-4.9, -2.97, 33.39], [-5.41, -3.84, 31.95], [-5.4, -2.08, 31.96], [-6.89, -2.95, 31.97], [-12.38, -8.87, 31.44], [-4.79, -5.03, 30.96], [-4.79, -0.88, 30.95], [-8.16, -2.95, 30.95], [-3.83, -6.8, 29.52], [-8.68, -2.07, 29.52], [-10.15, -8.87, 29.51], [-5.93, -2.91, 28.96], [-12.94, -8.0, 28.51], [-8.09, -0.87, 28.51], [-11.45, -8.87, 28.49], [-7.1, -0.88, 27.07], [-11.95, -7.98, 27.07], [-13.46, -8.87, 27.05], [-4.57, -0.0, 26.04], [-6.46, -2.13, 26.1], [-6.27, -3.73, 26.26], [-4.8, -2.82, 25.83], [-3.75, -0.81, 36.65], [-3.74, -5.11, 36.65], [-9.97, -2.96, 36.66], [-10.7, -5.92, 36.23], [-3.11, -2.1, 35.88], [-3.11, -3.82, 35.89], [-1.66, -2.96, 35.86], [-2.15, -3.83, 34.39], [-2.15, -2.09, 34.39], [-3.62, -2.96, 34.41], [-9.13, -8.87, 33.86], [-11.23, -5.03, 33.4], [-11.24, -6.8, 33.4], [-9.75, -5.92, 33.39], [-10.26, -6.8, 31.95], [-10.25, -5.04, 31.96], [-11.73, -5.91, 31.97], [-2.68, -2.96, 31.44], [-9.65, -7.99, 30.94], [-9.63, -3.84, 30.96], [-3.31, -5.92, 30.95], [-3.83, -0.89, 29.49], [-3.81, -5.05, 29.52], [-10.15, -2.96, 29.55], [-10.78, -5.97, 28.97], [-3.21, -2.12, 28.51], [-3.19, -3.88, 28.5], [-1.72, -2.98, 28.53], [-2.14, -3.87, 27.05], [-2.2, -2.11, 27.09], [-3.68, -3.03, 27.07], [-9.19, -2.93, 26.48], [-11.11, -5.14, 26.27], [-11.3, -6.74, 26.1], [-9.65, -6.05, 25.83]], "relaxed_positions_A": [[-6.55, -2.57, 6.56], [-6.55, -6.3, 6.56], [-5.05, -2.98, 6.91], [-5.05, -5.89, 6.92], [-9.28, -4.44, 6.54], [-7.17, -8.87, 7.45], [-7.26, -1.6, 7.72], [-7.26, -7.27, 7.72], [-8.93, -2.06, 7.94], [-8.93, -6.82, 7.94], [-6.53, -6.98, 9.31], [-6.53, -1.9, 9.31], [-4.85, -7.3, 9.44], [-4.85, -1.57, 9.43], [-4.54, -0.0, 9.68], [-7.03, -4.44, 10.18], [-7.27, -6.02, 10.52], [-7.27, -2.86, 10.52], [-8.95, -6.38, 10.68], [-8.95, -2.49, 10.68], [-6.52, -2.51, 12.04], [-6.52, -6.37, 12.04], [-4.85, -2.87, 12.19], [-4.85, -6.0, 12.19], [-9.44, -4.44, 12.53], [-2.17, 0.0, 12.93], [-7.27, -1.57, 13.27], [-7.27, -7.31, 13.27], [-8.95, -1.93, 13.42], [-8.95, -6.94, 13.42], [-6.52, -6.94, 14.78], [-6.52, -1.93, 14.78], [-4.85, -7.31, 14.93], [-4.85, -1.57, 14.93], [-4.59, 0.0, 15.27], [-7.02, -4.44, 15.67], [-7.27, -6.0, 16.01], [-7.27, -2.87, 16.01], [-8.95, -6.37, 16.16], [-8.95, -2.51, 16.16], [-6.52, -2.51, 17.53], [-6.52, -6.37, 17.53], [-4.85, -2.87, 17.67], [-4.85, -6.0, 17.67], [-9.44, -4.44, 18.02], [-2.17, 0.0, 18.42], [-7.27, -1.57, 18.76], [-7.27, -7.31, 18.76], [-8.95, -1.93, 18.91], [-8.95, -6.94, 18.91], [-6.53, -6.94, 20.28], [-6.52, -1.95, 20.27], [-4.85, -7.31, 20.4], [-4.85, -1.57, 20.43], [-14.3, -8.87, 20.75], [-7.01, -4.46, 21.24], [-7.27, -6.04, 21.54], [-7.28, -2.87, 21.52], [-8.94, -6.38, 21.68], [-8.95, -2.49, 21.62], [-6.5, -2.49, 23.02], [-6.52, -6.48, 23.06], [-4.86, -2.95, 23.16], [-4.83, -6.13, 23.15], [-9.49, -4.34, 23.42], [-11.6, -8.87, 24.19], [-7.23, -1.61, 24.33], [-7.4, -7.4, 24.26], [-8.88, -1.92, 24.37], [-9.0, -6.67, 24.56], [-1.7, -2.57, 6.56], [-11.4, -6.3, 6.56], [-9.9, -2.98, 6.91], [-9.9, -5.89, 6.92], [-4.43, -4.44, 6.54], [-12.02, -8.87, 7.45], [-2.41, -1.6, 7.72], [-12.11, -7.27, 7.72], [-4.08, -2.06, 7.94], [-4.08, -6.82, 7.94], [-11.38, -6.98, 9.31], [-1.68, -1.9, 9.31], [-9.7, -7.3, 9.44], [-9.7, -1.57, 9.43], [-9.39, -0.0, 9.68], [-11.88, -4.44, 10.18], [-12.12, -6.02, 10.52], [-2.42, -2.86, 10.52], [-4.1, -6.38, 10.68], [-4.1, -2.49, 10.68], [-1.68, -2.51, 12.04], [-11.37, -6.37, 12.04], [-9.7, -2.87, 12.19], [-9.7, -6.0, 12.19], [-4.59, -4.44, 12.53], [-7.02, 0.0, 12.93], [-2.43, -1.57, 13.27], [-12.12, -7.31, 13.27], [-4.1, -1.93, 13.42], [-4.1, -6.94, 13.42], [-11.37, -6.94, 14.78], [-1.68, -1.93, 14.78], [-9.7, -7.31, 14.93], [-9.7, -1.57, 14.93], [-9.44, 0.0, 15.27], [-11.87, -4.44, 15.67], [-12.12, -6.0, 16.01], [-2.43, -2.87, 16.01], [-4.1, -6.37, 16.16], [-4.1, -2.51, 16.16], [-1.68, -2.51, 17.53], [-11.37, -6.37, 17.53], [-9.7, -2.87, 17.67], [-9.7, -6.0, 17.67], [-4.59, -4.44, 18.02], [-7.02, 0.0, 18.42], [-2.43, -1.57, 18.76], [-12.12, -7.31, 18.76], [-4.1, -1.93, 18.91], [-4.1, -6.94, 18.91], [-11.37, -6.92, 20.27], [-1.68, -1.93, 20.28], [-9.7, -7.3, 20.43], [-9.7, -1.56, 20.4], [-9.46, -8.87, 20.75], [-11.86, -4.42, 21.24], [-12.13, -6.0, 21.52], [-2.42, -2.84, 21.54], [-4.1, -6.39, 21.62], [-4.09, -2.49, 21.68], [-1.67, -2.39, 23.06], [-11.35, -6.38, 23.02], [-9.68, -2.75, 23.15], [-9.71, -5.93, 23.16], [-4.64, -4.53, 23.42], [-7.85, -8.87, 23.61], [-2.55, -1.48, 24.26], [-12.08, -7.26, 24.33], [-4.15, -2.2, 24.56], [-4.03, -6.96, 24.37], [-8.6, -3.77, 36.64], [-8.59, -8.07, 36.64], [-5.12, -5.92, 36.65], [-1.0, -0.01, 36.22], [-7.96, -5.06, 35.87], [-7.96, -6.79, 35.88], [-6.5, -5.92, 35.85], [-7.0, -6.79, 34.38], [-7.0, -5.05, 34.38], [-8.47, -5.93, 34.4], [-9.13, -2.96, 33.85], [-6.39, -8.0, 33.4], [-1.54, -0.89, 33.39], [-0.05, -0.01, 33.38], [-0.56, -0.89, 31.94], [-5.4, -8.0, 31.95], [-6.89, -8.87, 31.96], [-7.53, -5.92, 31.43], [-9.67, -2.09, 30.98], [-4.82, -6.8, 30.98], [-8.16, -8.87, 30.93], [-8.68, -3.83, 29.53], [-8.69, -7.99, 29.49], [-5.33, -5.91, 29.57], [-1.23, -0.01, 28.87], [-8.09, -5.0, 28.52], [-8.09, -6.76, 28.52], [-6.59, -5.88, 28.53], [-7.09, -6.78, 27.12], [-7.0, -5.0, 27.07], [-8.56, -5.83, 27.07], [-4.37, -6.02, 26.48], [-6.58, -7.95, 26.03], [-1.73, -0.92, 26.04], [-0.35, 0.0, 26.16], [-3.75, -6.73, 36.64], [-8.59, -2.16, 36.64], [-9.97, -8.88, 36.65], [-5.85, -2.96, 36.22], [-12.81, -8.02, 35.87], [-7.96, -0.87, 35.88], [-6.5, -0.0, 35.85], [-7.0, -0.88, 34.38], [-11.85, -8.01, 34.38], [-8.47, -0.01, 34.4], [-4.28, -5.92, 33.85], [-6.39, -2.08, 33.4], [-6.39, -3.85, 33.39], [-4.9, -2.97, 33.38], [-5.41, -3.84, 31.94], [-5.4, -2.08, 31.95], [-6.89, -2.95, 31.96], [-12.38, -8.88, 31.43], [-4.81, -5.04, 30.97], [-4.81, -0.88, 30.96], [-8.17, -2.95, 30.95], [-3.86, -6.8, 29.53], [-8.71, -2.08, 29.53], [-10.18, -8.88, 29.53], [-5.99, -2.87, 28.97], [-12.99, -8.01, 28.56], [-8.14, -0.87, 28.56], [-11.48, -8.88, 28.53], [-7.14, -0.91, 27.13], [-11.98, -7.96, 27.13], [-13.5, -8.87, 27.09], [-4.69, -0.0, 25.9], [-6.49, -2.13, 26.17], [-6.24, -3.77, 26.19], [-4.83, -2.86, 25.84], [-3.75, -0.81, 36.64], [-3.74, -5.12, 36.64], [-9.97, -2.96, 36.65], [-10.7, -5.92, 36.22], [-3.11, -2.1, 35.87], [-3.11, -3.83, 35.88], [-1.66, -2.96, 35.85], [-2.15, -3.84, 34.38], [-2.15, -2.09, 34.38], [-3.62, -2.97, 34.4], [-9.13, -8.87, 33.85], [-11.24, -5.04, 33.4], [-11.24, -6.8, 33.39], [-9.75, -5.93, 33.38], [-10.26, -6.8, 31.94], [-10.25, -5.04, 31.95], [-11.73, -5.91, 31.96], [-2.68, -2.96, 31.43], [-9.66, -8.0, 30.96], [-9.65, -3.85, 30.98], [-3.32, -5.92, 30.95], [-3.85, -0.89, 29.49], [-3.83, -5.05, 29.53], [-10.18, -2.97, 29.57], [-10.83, -6.01, 28.97], [-3.24, -2.13, 28.52], [-3.24, -3.88, 28.52], [-1.74, -3.0, 28.53], [-2.15, -3.88, 27.08], [-2.24, -2.09, 27.12], [-3.71, -3.04, 27.07], [-9.21, -2.86, 26.48], [-11.09, -5.11, 26.19], [-11.34, -6.74, 26.17], [-9.68, -6.01, 25.83]], "largest_force_eV_per_A": 0.058}, "run_times": ["structure search with the learned potential PET-MAD and D3 (245 atoms): 877 s on 16 vCPUs (AMD EPYC).", "r²SCAN+rVV10 potentials and edges of a bulk crystal in our DFT code (10 atoms): 12 s on 16 vCPUs (AMD EPYC).", "HSE06 band edges of a bulk crystal in our DFT code (10 atoms): 7 s on 16 vCPUs (AMD EPYC).", "r²SCAN+rVV10 relaxation of a slab in our DFT code, 5 runs (105 to 245 atoms): 87 to 539 s each on 16 vCPUs (AMD EPYC, Intel Xeon).", "r²SCAN+rVV10 single point of a slab in our DFT code, 5 runs (105 to 245 atoms): 65 to 363 s each on 16 vCPUs (AMD EPYC)."]}